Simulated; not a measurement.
{"formula": "ScZr2Rh9", "space_group": "P4/mmm", "property": "Bader charges", "method": {"name": "r²SCAN, with Bader's analysis of the density", "program": "our DFT code", "known_error": "In our tests on over 100 crystals, our DFT code's and VASP's mean charges of an element differed by 0.01 e in the median, and by about 0.3 e at most, in perchlorates, where our DFT code's match a calculation with all the electrons."}, "notes": ["A Bader charge is not an oxidation state: in a salt it's usually smaller, and in an alloy it also counts how the atoms share the space.", "Our own script averages the atoms' charges, and gives any maximum of the density on a bond between two like atoms of a non-metal or metalloid to those atoms.", "Electrons between the atoms, as in an electride, count as an atom's unless the density has a maximum there."], "values": {"mean_charges_e": {"Sc": 1.61, "Zr": 1.76, "Rh": -0.57}, "mean_basin_volumes_Å3": {"Sc": 9.3, "Zr": 11.7, "Rh": 16.4}}, "structure": {"cell": {"a": 3.92, "c": 11.747}, "sites": [["Sc", "1a", 0, 0, 0], ["Zr", "2g", 0, 0, 0.3318], ["Rh", "1c", 0.5, 0.5, 0], ["Rh", "2e", 0, 0.5, 0.5], ["Rh", "2h", 0.5, 0.5, 0.333], ["Rh", "4i", 0, 0.5, 0.1653]], "relaxed_in": "r²SCAN", "starting_structure": "a guess, made by putting other elements into another crystal's structure, and relaxing or resizing it with learned potentials"}, "ground_state": {"method": "r²SCAN", "program": "our DFT code", "energy_above_hull_meV_per_atom": 2, "magnetic_order": "none"}, "run_times": {"this_property": ["Our DFT code, r²SCAN single point with Bader charges (12 atoms, 486 k-points): 34 s on 4 vCPUs (AMD EPYC)."]}}